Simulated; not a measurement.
{"property": "local vibrational modes of a defect", "host": "hafnon, HfSiO₄", "formula": "HfSiO4", "defect": "F on a site of O paired with a vacancy of O", "symbol": "F_O–v_O", "charge": "-2", "space_group_of_the_host": "I4_1/amd", "series": ["Local modes of F on a site of O paired with another defect, in hafnon, HfSiO₄", "Local modes of F_O–v_O in hafnon, HfSiO₄, by charge", "Local modes of F_O–v_O(-2) across hosts"], "method": "Every value is calculated by DFT, and not measured, in the plane-wave PAW program VASP 6.6.1, and is in the meta-GGA r²SCAN unless it's under another method's name. The cell has 96 sites, on the lattice of r²SCAN in our DFT code, with one mean-value k-point, a cutoff of 500 eV and the PAW files F_GW_new, Hf_sv_GW, O_GW_new and Si. Its charge has a uniform background, and its forces no correction for that. Each run began with a rough one in PBEsol, from neutral atoms, whose mismatch in charge can set off a BRMIX warning there. The form and spin that it starts from were the lowest at this charge in HSE06, in a search of many sites, shapes and spins in our DFT code, on an earlier build, in which this charge is stable for some Fermi levels. That leaves out states whose carrier spreads into the host's bands. Such a search misses a lower form in about 4% of cases. r²SCAN relaxed that start, and moved the light atom (F#1) by ±0.02 Å along three axes. The other force constants began as the perfect supercell's in r²SCAN, with guessed springs for new bonds. Those that a local mode needs were then calculated, by further moves along it, until at least 95% of it lay along calculated moves. That analysis is by our own code. To compare methods, the screened hybrid HSE06 and the GGAs PBEsol and RPBE were each set to relax the defect in that cell, and to move one light atom there along its stiffest axis. As a check, r²SCAN did the same in a larger cell, of 180 sites. All keep that one lattice. Each method's own would change its values. There is no dispersion term, spin–orbit coupling, temperature or zero-point expansion of the lattice.", "lab_check": "For modes of heavier atoms, r²SCAN passed a check against 45 measured lines in semiconductors, with none in an oxide. It found no mode for one. Its harmonic values of the rest were 2.0% off on average and 9% at worst, and its changes between defects in one host were 8% off, with the right sign in 269 of the 270 that were over 3%. HSE06 was about 2% off, and PBEsol and RPBE 3 to 4% too low. Over both H and heavier atoms, 45 isotope shifts were 4.6% off. Most of the measured lines were read in abstracts, reviews and tables, and no mode in a gap of the host's bands was among them.", "known_error": "In 95 defects in oxides, nitrides and other crystals with wide gaps, a cell of about twice this size changed local modes by 0.5% on average and 2.6% at most, but for one that relaxed otherwise. A 2×2×2 k-mesh changed those of about 120 defects by 0.2% on average and 3% at most. Harder PAW files at 950 eV changed 115 defects' modes by 0.5% on average and 7% at most. Moving every atom changed three defects' by at most 0.2%. A mode near a band's edge can count as local in one cell and not in another, and one can be missed if it's weakly localised, above all in a gap, or if it lies mostly on a displaced neighbour. Under 1,000 cm⁻¹ HSE06's values, which come from its forces, are now and then rough. ", "definitions": "A local mode here lies outside the perfect crystal's phonon bands (over 1% above their top, or in a gap and 2.5% clear of them), and has at least 30% of its kinetic energy on the light atoms and their neighbours. The defect's other atoms may have modes of their own, which are given apart, and only where they were calculated and lie over 2% above the bands. The point group is that of the atoms within about 3 Å of the defect, to 0.05 Å. Modes that it makes degenerate are given as one, at their mean, since the cell's shape and its k-points can split them, and can lower the point group too. Wavenumbers are harmonic unless they're called anharmonic, and are for each element's commonest isotope. Whether a mode shows in infrared absorption or Raman scattering isn't calculated. A light atom's force constants and own wavenumbers are with every other atom held, along its three principal axes, and aren't lines of a spectrum. Its quartiles are those of the wavenumbers among which its kinetic energy along that axis is shared once all atoms move. Inside the host's bands these are rough, since they rest mostly on the perfect crystal's force constants, and are no sharp lines. A small v is a vacancy.", "structure_in_r²SCAN": {"shape": "One F lies on a 3-fold site of O, with 2 Hf at 2.07 to 2.23 Å, 1 O at 2.38 Å and 1 Si at 2.51 Å. A 3-fold site of O is empty, 2.56 Å from the F. Of the host's other atoms, these have drawn together: Hf–Si from 3.61 to 2.51 Å.", "point_group": "Cs", "atoms_Å": {"F#1": "0.000 0.000 0.000", "Hf#2": "0.002 2.038 -0.367", "Hf#3": "0.003 -1.349 -1.773", "O#4": "0.002 0.750 -2.258", "Si#5": "0.002 -2.225 1.165", "Hf#6": "0.002 -4.361 -0.160"}, "largest_force_left_eV/Å": 0.007}, "electrons_in_r²SCAN": {"net_spin_μB": 1, "moments_in_the_atoms'_spheres_μB": {"Hf#6": 0.42}, "least_gap_within_one_spin_at_the_k_point_eV": 1.37, "energies_of_other_net_spins_above_it_unrelaxed_eV": {"3 μB": 2.19}}, "top_of_the_host's_phonon_bands_in_r²SCAN": "1117 cm⁻¹, from the force constants of a perfect cell of 180 sites. Those lack the long-range field of the longest longitudinal optical waves, which may lie higher, or in a gap. Without that field a gap among the optical bands can also close, and a mode in it then isn't listed.", "local_modes": "In r²SCAN none was found about F#1, whose motion is shared among the host's own modes, or only weakly localised.", "light_atoms_in_r²SCAN": [{"atom": "F#1", "neighbours_Å": {"Hf#2": 2.071, "Hf#3": 2.228, "O#4": 2.379, "Si#5": 2.511}, "principal_axes": [{"axis": "0.00 0.94 -0.33", "force_constant_eV/Å²": 13.5, "own_wavenumber_cm⁻¹": 439, "quartiles_cm⁻¹": [430, 430, 450]}, {"axis": "0.00 -0.33 -0.94", "force_constant_eV/Å²": 8.38, "own_wavenumber_cm⁻¹": 346, "quartiles_cm⁻¹": [310, 330, 370]}, {"axis": "1.00 0.00 0.00", "force_constant_eV/Å²": 2.41, "own_wavenumber_cm⁻¹": 186, "quartiles_cm⁻¹": [160, 160, 170]}]}], "own_wavenumber_of_F#1_along_its_stiffest_axis": {"by_method_cm⁻¹": {"r²SCAN": 439, "HSE06": 429, "PBEsol": 418, "RPBE": 419, "r²SCAN in the larger cell": 449}, "methods'_range_as_%_of_their_mean": 4.9}, "bonds_by_method_Å": {"F#1–Hf#2": {"r²SCAN": 2.071, "HSE06": 2.069, "PBEsol": 2.082, "RPBE": 2.094, "r²SCAN in the larger cell": 2.057}}, "host_crystal": {"primitive_cell_Å": ["3.2906 3.2906 2.9854", "-3.2906 -3.2906 2.9854", "3.2906 -3.2906 -2.9854"], "supercell_matrices": {"96 sites": [[-2, 0, 0], [0, 0, -2], [-2, -2, -2]]}}, "run_times": ["r²SCAN relaxation, force constants and local modes, in VASP, in the small cell (95 atoms): 2,426 s on 16 vCPUs (AMD EPYC).", "HSE06 relaxation and displacements, in VASP, in the small cell (95 atoms): 4,429 s on 32 vCPUs (Intel Xeon).", "PBEsol relaxation and displacements, in VASP, in the small cell (95 atoms): 2,145 s on 16 vCPUs (AMD EPYC).", "RPBE relaxation and displacements, in VASP, in the small cell (95 atoms): 1,548 s on 16 vCPUs (AMD EPYC).", "r²SCAN relaxation and displacements, in VASP, in the main cell (179 atoms): 6,606 s on 32 vCPUs (Intel Xeon).", "r²SCAN single point at another spin, in VASP, in the small cell (95 atoms): 159 s on 16 vCPUs (Intel Xeon)."]}